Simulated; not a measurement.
{"series": "Wet etching by F⁻, with 3 further water molecules: Ge–H, with H or GeH₃ on the centre", "what_changes": "the number of GeH₃ groups on the centre", "about": "These values are gathered from the members' own records, and the series may have further members that aren't given here. A pair of members is compared in the methods that have both. The methods disagree on it if two put it in opposite orders, each by more than any stated margin, and it's otherwise too close to tell if one is within that margin. Signs are counted likewise. A percentage is null where the mean size is within the margin. Agreement between methods doesn't show that they're right.", "quantities": [{"quantity": "the free-energy barrier at 25 °C, in kJ/mol, as the largest rise from the separate reactants, their complex or an intermediate", "methods_and_checks": ["Each cluster is a free molecule, whose name gives the bond that breaks after a dash, or as atoms 1 and 2 of its SMILES, and one step's rate isn't a film's etch rate. The functionals' values are def2-TZVPD single points by PySCF 2.15.1, in SMD water unless another continuum is named, on B3LYP-D4's structures, which a learned potential proposed, and with B3LYP-D4's vibrations. Any CCSD(T) is Psi4 1.11's DLPNO, with MP2's correction to the basis limit and ωB97M-V's solvation. The separate reactants are the cluster alone, and the etchant with its waters, each at 1 mol/L but for water, which is pure. Every method's barrier is along the path whose top is the lowest found by ωB97M-V, though it may start from a minimum beside that path, and every method's highest free energy is on that same path, which needn't be the lowest by the other methods. These calculations missed their check against measurements. ωB97M-V's barriers are 13 kJ/mol (17%) off on average for molecules in water, and order 49 of 53 clearly different pairs rightly, but its differences are about as far off as the measured ones are large. Against films' etch rates it's 27 kJ/mol (30%) off for Si, Ge and their compounds, and 44 (54%) too low for metals' oxides. It orders only 24 of 35 clear pairs of films rightly, and wrongly makes nitride faster than silica in dilute HF, and Ge slower than Si in H₂O₂."], "members": [{"member": "GeH₃–H", "note": "Direct.", "ωB97M-V": 170.6, "PBE0-D3(BJ)": 161.1, "r²SCAN-D4": 151.9, "LC-ωPBE-D3(BJ)": 174.8, "CCSD(T)": 185.4, "ωB97M-V in C-PCM": 165.8}, {"member": "GeH₂(GeH₃)–H", "note": "Direct.", "ωB97M-V": 175.7, "PBE0-D3(BJ)": 166.9, "r²SCAN-D4": 157.3, "LC-ωPBE-D3(BJ)": 180.3, "CCSD(T)": 191.7, "ωB97M-V in C-PCM": 174.5}, {"member": "GeH(GeH₃)₂–H", "note": "Direct.", "ωB97M-V": 175.8, "PBE0-D3(BJ)": 166.8, "r²SCAN-D4": 156.0, "LC-ωPBE-D3(BJ)": 180.6, "CCSD(T)": 192.9, "ωB97M-V in C-PCM": 174.4}, {"member": "Ge(GeH₃)₃–H", "note": "Direct.", "ωB97M-V": 178.2, "PBE0-D3(BJ)": 169.3, "r²SCAN-D4": 157.9, "LC-ωPBE-D3(BJ)": 183.6, "ωB97M-V in C-PCM": 177.0}], "agreement": {"margin": 4.0, "all methods": {"on_each_member's_sign": {"agree": 4, "disagree": 0}, "on_each_pair's_order": {"agree": 3, "disagree": 0, "too_close_to_tell": 3}}, "PBE0-D3(BJ) against ωB97M-V": {"on_each_member's_sign": {"agree": 4, "disagree": 0}, "on_each_pair's_order": {"agree": 3, "disagree": 0, "too_close_to_tell": 3}, "mean_difference": -9.05, "mean_absolute_difference_as_percent_of_the_mean_size": 5.2, "mean_absolute_difference_in_changes_between_members_as_percent_of_their_mean_size": null}, "r²SCAN-D4 against ωB97M-V": {"on_each_member's_sign": {"agree": 4, "disagree": 0}, "on_each_pair's_order": {"agree": 3, "disagree": 0, "too_close_to_tell": 3}, "mean_difference": -19.3, "mean_absolute_difference_as_percent_of_the_mean_size": 11.0, "mean_absolute_difference_in_changes_between_members_as_percent_of_their_mean_size": null}, "LC-ωPBE-D3(BJ) against ωB97M-V": {"on_each_member's_sign": {"agree": 4, "disagree": 0}, "on_each_pair's_order": {"agree": 3, "disagree": 0, "too_close_to_tell": 3}, "mean_difference": 4.75, "mean_absolute_difference_as_percent_of_the_mean_size": 2.7, "mean_absolute_difference_in_changes_between_members_as_percent_of_their_mean_size": null}, "ωB97M-V in C-PCM against ωB97M-V": {"on_each_member's_sign": {"agree": 4, "disagree": 0}, "on_each_pair's_order": {"agree": 3, "disagree": 0, "too_close_to_tell": 3}, "mean_difference": -2.15, "mean_absolute_difference_as_percent_of_the_mean_size": 1.2, "mean_absolute_difference_in_changes_between_members_as_percent_of_their_mean_size": null}, "CCSD(T) against ωB97M-V": {"on_each_member's_sign": {"agree": 3, "disagree": 0}, "on_each_pair's_order": {"agree": 2, "disagree": 0, "too_close_to_tell": 1}, "mean_difference": 16.0, "mean_absolute_difference_as_percent_of_the_mean_size": 9.2, "mean_absolute_difference_in_changes_between_members_as_percent_of_their_mean_size": null}}}, {"quantity": "the path's highest free energy above the separate reactants at 25 °C, in kJ/mol", "methods_and_checks": ["Each cluster is a free molecule, whose name gives the bond that breaks after a dash, or as atoms 1 and 2 of its SMILES, and one step's rate isn't a film's etch rate. The functionals' values are def2-TZVPD single points by PySCF 2.15.1, in SMD water unless another continuum is named, on B3LYP-D4's structures, which a learned potential proposed, and with B3LYP-D4's vibrations. Any CCSD(T) is Psi4 1.11's DLPNO, with MP2's correction to the basis limit and ωB97M-V's solvation. The separate reactants are the cluster alone, and the etchant with its waters, each at 1 mol/L but for water, which is pure. Every method's barrier is along the path whose top is the lowest found by ωB97M-V, though it may start from a minimum beside that path, and every method's highest free energy is on that same path, which needn't be the lowest by the other methods. These calculations missed their check against measurements. ωB97M-V's barriers are 13 kJ/mol (17%) off on average for molecules in water, and order 49 of 53 clearly different pairs rightly, but its differences are about as far off as the measured ones are large. Against films' etch rates it's 27 kJ/mol (30%) off for Si, Ge and their compounds, and 44 (54%) too low for metals' oxides. It orders only 24 of 35 clear pairs of films rightly, and wrongly makes nitride faster than silica in dilute HF, and Ge slower than Si in H₂O₂."], "members": [{"member": "GeH₃–H", "ωB97M-V": 170.6, "PBE0-D3(BJ)": 161.1, "r²SCAN-D4": 151.9, "LC-ωPBE-D3(BJ)": 174.8, "CCSD(T)": 185.4, "ωB97M-V in C-PCM": 165.8}, {"member": "GeH₂(GeH₃)–H", "ωB97M-V": 175.7, "PBE0-D3(BJ)": 166.9, "r²SCAN-D4": 157.3, "LC-ωPBE-D3(BJ)": 180.3, "CCSD(T)": 191.7, "ωB97M-V in C-PCM": 174.5}, {"member": "GeH(GeH₃)₂–H", "ωB97M-V": 175.8, "PBE0-D3(BJ)": 166.8, "r²SCAN-D4": 156.0, "LC-ωPBE-D3(BJ)": 180.6, "CCSD(T)": 192.9, "ωB97M-V in C-PCM": 174.4}, {"member": "Ge(GeH₃)₃–H", "ωB97M-V": 178.2, "PBE0-D3(BJ)": 169.3, "r²SCAN-D4": 157.9, "LC-ωPBE-D3(BJ)": 183.6, "ωB97M-V in C-PCM": 177.0}], "agreement": {"margin": 4.0, "all methods": {"on_each_member's_sign": {"agree": 4, "disagree": 0}, "on_each_pair's_order": {"agree": 3, "disagree": 0, "too_close_to_tell": 3}}, "PBE0-D3(BJ) against ωB97M-V": {"on_each_member's_sign": {"agree": 4, "disagree": 0}, "on_each_pair's_order": {"agree": 3, "disagree": 0, "too_close_to_tell": 3}, "mean_difference": -9.05, "mean_absolute_difference_as_percent_of_the_mean_size": 5.2, "mean_absolute_difference_in_changes_between_members_as_percent_of_their_mean_size": null}, "r²SCAN-D4 against ωB97M-V": {"on_each_member's_sign": {"agree": 4, "disagree": 0}, "on_each_pair's_order": {"agree": 3, "disagree": 0, "too_close_to_tell": 3}, "mean_difference": -19.3, "mean_absolute_difference_as_percent_of_the_mean_size": 11.0, "mean_absolute_difference_in_changes_between_members_as_percent_of_their_mean_size": null}, "LC-ωPBE-D3(BJ) against ωB97M-V": {"on_each_member's_sign": {"agree": 4, "disagree": 0}, "on_each_pair's_order": {"agree": 3, "disagree": 0, "too_close_to_tell": 3}, "mean_difference": 4.75, "mean_absolute_difference_as_percent_of_the_mean_size": 2.7, "mean_absolute_difference_in_changes_between_members_as_percent_of_their_mean_size": null}, "ωB97M-V in C-PCM against ωB97M-V": {"on_each_member's_sign": {"agree": 4, "disagree": 0}, "on_each_pair's_order": {"agree": 3, "disagree": 0, "too_close_to_tell": 3}, "mean_difference": -2.15, "mean_absolute_difference_as_percent_of_the_mean_size": 1.2, "mean_absolute_difference_in_changes_between_members_as_percent_of_their_mean_size": null}, "CCSD(T) against ωB97M-V": {"on_each_member's_sign": {"agree": 3, "disagree": 0}, "on_each_pair's_order": {"agree": 2, "disagree": 0, "too_close_to_tell": 1}, "mean_difference": 16.0, "mean_absolute_difference_as_percent_of_the_mean_size": 9.2, "mean_absolute_difference_in_changes_between_members_as_percent_of_their_mean_size": null}}}]}